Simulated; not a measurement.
{"material": "P6₃/mmc Na₃Sb(10-11) on P2₁/c HfO₂(10-1)", "family": "junctions of semiconductors and insulators", "design": {"substrate": "HfO2", "film": "Na3Sb", "fit": 1}, "method": "One abrupt interface between two stoichiometric slabs in vacuum, at 0 K, with the film strained to the substrate. Indices are on the axes of each space group's standard setting. Each crystal was relaxed beforehand in r²SCAN+rVV10 in VASP. The learned potential PET-MAD ranked its faces and endings, and with D3 chose the arrangement, and but for magnetic metals and some other magnets set the film's thinning and inner displacements and each slab's far face, which DFT holds as they are. r²SCAN+rVV10 in our DFT code (PAW, 480 eV, dipole correction) relaxed up to 6 Å on each side of the interface, and the same atoms of each slab alone, for up to three pairs of endings. The values are those of the pair with the highest work of separation less the cost of its two cuts, which is the potential's less what the bare slabs gain in DFT. Band edges are those of the unstrained bulk crystals in HSE06, plus any spin–orbit shift from r²SCAN in VASP, lined up by the atoms' potentials in each slab's middle, and followed to the interface along any field there.", "check_against_measurements": {"summary": "The valence offsets were compared with published measurements on 103 pairs, whatever face was measured, and the conduction offsets on 40, many of them derived from measured gaps. They were 0.91 and 0.93 eV off (root mean square). Half of the valence offsets were within 0.38 eV, but 19 missed by over 1 eV, and the worst by 3.9 eV. Sorted afterwards, those with a face that is said to be made neutral by a partly filled plane, or with a warning of a field, did no better than predicting no change, and those with a gap of over 6 eV were about 1.2 eV off. The work and the dipole are unchecked. About a fifth of the library was added after this comparison: most of its magnets, ordered alloys and semimetals, every crystal of over 24 atoms, and those with Pr, Nd or a noble gas.", "properties": {"valence offset": {"bar": "missed, with a mean error in a change of 0.92 eV, against a bar of 0.35 and 1.76 for predicting no change", "least_change_taken_as_resolved": "0.95 eV"}, "conduction offset": {"bar": "missed, with a mean error in a change of 0.70 eV, against a bar of 0.35 and 1.42 for predicting no change", "least_change_taken_as_resolved": "0.95 eV"}}}, "warnings": ["Nothing tests how far the two crystals would react in time, or whether this interface could be grown. Other faces, endings or oxygen contents can give very different values."], "caution": "Some of these results are doubtful; see the notes after them.", "substrate": {"formula": "HfO2", "space_group": "P2_1/c", "lattice_lengths_A": [5.093, 5.17, 5.267], "face": "(10-1)", "cells_in_the_ending": 1, "outer_planes_before_relaxing": "O, HfO at 0.7 Å, HfO at 1.1 Å, O₂ at 1.9 Å (the cut goes through a plane of O₂, and leaves it partly filled, with O)", "on_the_relaxed_bare_face": "each element's outermost atom lies at a depth of 0.0 Å for O and 0.9 Å for Hf", "hse06_gap_eV": 5.67, "r2scan_rvv10_gap_without_spin_orbit_coupling_eV": 4.57, "spin_orbit_coupling_included": true, "bare_ionisation_energy_eV": 7.57, "bare_electron_affinity_eV": 1.91}, "film": {"formula": "Na3Sb", "space_group": "P6_3/mmc", "lattice_lengths_A": [5.298, 5.298, 9.427], "face": "(10-11)", "cells_in_the_ending": 1, "outer_planes_before_relaxing": "Na, Na₂ at 0.7 Å, Sb at 1.4 Å, Sb at 2.1 Å", "on_the_relaxed_bare_face": "each element's outermost atom lies at a depth of 0.0 Å for Na and 1.0 Å for Sb", "note": "The lattice lengths are the unstrained crystal's, and the bare levels the strained film's.", "hse06_gap_eV": 0.89, "r2scan_rvv10_gap_without_spin_orbit_coupling_eV": 0.99, "spin_orbit_coupling_included": true, "bare_ionisation_energy_eV": 2.93, "bare_electron_affinity_eV": 2.04}, "fit": "2 cells of Na₃Sb(10-11) on 3 of HfO₂(10-1), with [1-210] along [010], in 103.9 Å² and 276 atoms; the film is strained by −2.4% and −4.1% in the plane and +2.4% along its normal", "values": {"valence_offset_eV": 3.84, "conduction_offset_eV": -0.93, "work_of_separation_J_per_m2": 0.88, "shortest_distance_across_A": 2.2, "interface_dipole_eV": -0.8, "alignment": "straddling (type I), with the lower conduction edge in Na₃Sb and the higher valence edge in Na₃Sb"}, "standard_errors": {"work_of_separation_J_per_m2": 0.01, "valence_offset_eV": 0.08, "conduction_offset_eV": 0.08, "interface_dipole_eV": 0.12, "shortest_distance_across_A": 0.03}, "definitions": {"valence_offset_eV": "The film's valence edge less the substrate's.", "conduction_offset_eV": "The film's conduction edge less the substrate's.", "work_of_separation_J_per_m2": "The energy to part the interface into two relaxed slabs, with the film still strained.", "shortest_distance_across_A": "The shortest distance between an atom of the substrate and one of the film.", "interface_dipole_eV": "How far joining raises the film's levels against the substrate's, from where a common vacuum level puts them.", "standard_errors": "Rough allowances for tied endings, a field in a slab, charge in r²SCAN's bands or a semimetal's gap on the k-mesh. They aren't statistical, and leave out the method's own error."}, "search": ["the learned potential PET-MAD, with D3's dispersion, relaxed 32 placings of 2 pairs of endings, and has a work of separation of 0.98 J/m² for this one", "HfO₂ ends, before relaxing and in one cell of its face, in O, HfO at 0.7 Å, HfO at 1.1 Å, O₂ at 1.9 Å (the cut goes through a plane of O₂, and leaves it partly filled, with O)", "Na₃Sb ends, before relaxing and in one cell of its face, in Na, Na₂ at 0.7 Å, Sb at 1.4 Å, Sb at 2.1 Å"], "other_endings": ["in the same DFT with Na₃Sb ending in Na, Na₂ at 1.4 Å, Sb at 2.1 Å, Sb at 2.7 Å, which ranks 0.03 J/m² behind: valence offset +3.68 eV, conduction offset −1.10 eV, dipole −1.04 eV and work of separation 0.85 J/m², with a bare ionisation energy of 2.85 eV for Na₃Sb and Na–O nearest across (its joined cell's furthest atom, of Na, moved 3.04 Å; less sure, for a rearranged joined cell)", "another pair of endings ties with the first, in this ranking or in the potential's alone, so its values could have come first"], "bonding": "shortest distance across 2.20 Å (Na–O, the film's atom first); contacts within 1.17 times their covalent radii and 0.7 Å of both atoms' shortest: Na–O 9.6 per nm² at 2.20–2.41 Å, Sb–Hf 2.9 per nm² at 3.07–3.57 Å", "structure": {"cell_A": [[5.17, 0.0, 0.0], [0.0, 20.103, 0.0], [0.0, 0.0, 60.48]], "symbols": "O Hf O O Hf O O Hf O O Hf O O Hf O O Hf O O Hf O O Hf O O Hf O O Hf O O Hf O O Hf O O Hf O O Hf O O Hf O O Hf O O Hf O O Hf O O Hf O O Hf O O Hf O O Hf O O Hf O O Hf O O Hf O O Hf O O Hf O O Hf O O Hf O O Hf O O Hf O O Hf O O Hf O O Hf O O Hf O O Hf O O Hf O O Hf O O Hf O O Hf O O Hf O O Hf O O Hf O O Hf O O Hf O O Hf O O Hf O O Hf O O Hf O O Hf O O Hf O O Hf O O Hf O O Hf O O Hf O O Hf O O Hf O O Hf O O Hf O O Hf O Na Na Na Sb Sb Na Na Na Na Na Na Sb Sb Na Na Na Na Na Na Sb Sb Na Na Na Na Na Na Sb Sb Na Na Na Na Na Na Sb Sb Na Na Na Na Na Na Sb Sb Na Na Na Na Na Na Sb Sb Na Na Na Na Na Na Sb Sb Na Na Na Na Na Na Sb Sb Na Na Na Na Na Na Sb Sb Na Na Na Na Na Na Sb Sb Na Na Na Na Na Na Sb Sb Na Na Na", "substrate_atoms": 180, "positions_from_the_learned_potential_A": [[4.76, 5.87, 7.82], [5.0, 0.94, 8.76], [3.95, 2.89, 8.73], [1.23, 2.55, 8.94], [0.09, 4.4, 9.14], [0.97, 6.37, 9.78], [3.5, 0.72, 9.99], [2.74, 2.69, 10.43], [3.85, 4.68, 10.63], [1.33, 4.21, 10.97], [2.38, 6.15, 11.18], [1.71, 1.39, 11.71], [4.29, 2.51, 11.9], [4.95, 4.4, 12.55], [3.93, 6.39, 12.7], [1.25, 5.92, 12.97], [0.21, 1.22, 13.07], [0.85, 3.14, 13.74], [3.43, 4.24, 13.9], [2.8, 6.17, 14.54], [3.84, 1.45, 14.68], [1.33, 0.97, 14.94], [2.37, 2.94, 15.08], [1.74, 4.88, 15.71], [4.32, 5.98, 15.88], [4.96, 1.21, 16.51], [3.92, 3.19, 16.65], [1.25, 2.71, 16.91], [0.21, 4.68, 17.05], [0.85, 6.62, 17.69], [3.43, 1.02, 17.85], [2.8, 2.96, 18.49], [3.84, 4.93, 18.63], [1.33, 4.45, 18.89], [2.37, 6.43, 19.03], [1.74, 1.66, 19.66], [4.32, 2.76, 19.83], [4.96, 4.7, 20.46], [3.92, 6.67, 20.6], [1.25, 6.19, 20.86], [0.21, 1.47, 21.0], [0.85, 3.4, 21.64], [3.43, 4.5, 21.8], [2.77, 6.44, 22.43], [3.83, 1.69, 22.59], [1.32, 1.23, 22.85], [2.37, 3.21, 22.94], [1.67, 5.11, 23.56], [4.18, 6.3, 23.96], [4.95, 1.46, 24.41], [3.93, 3.4, 24.53], [1.28, 2.94, 24.83], [0.19, 4.95, 24.98], [0.97, 0.21, 25.59], [3.66, 1.3, 26.01], [2.68, 3.23, 26.31], [3.86, 5.03, 26.55], [1.35, 4.74, 26.67], [2.46, 6.61, 26.88], [1.94, 1.95, 27.67], [4.76, 12.57, 7.82], [5.0, 7.64, 8.76], [3.95, 9.59, 8.73], [1.23, 9.25, 8.94], [0.09, 11.1, 9.14], [0.97, 13.07, 9.78], [3.5, 7.42, 9.99], [2.74, 9.39, 10.43], [3.85, 11.38, 10.63], [1.33, 10.91, 10.97], [2.38, 12.85, 11.18], [1.71, 8.09, 11.71], [4.29, 9.22, 11.9], [4.95, 11.1, 12.55], [3.93, 13.09, 12.7], [1.25, 12.62, 12.97], [0.21, 7.92, 13.07], [0.85, 9.84, 13.74], [3.43, 10.94, 13.9], [2.8, 12.87, 14.54], [3.84, 8.15, 14.68], [1.33, 7.67, 14.94], [2.37, 9.64, 15.08], [1.74, 11.58, 15.71], [4.32, 12.68, 15.88], [4.96, 7.91, 16.51], [3.92, 9.89, 16.65], [1.25, 9.41, 16.91], [0.21, 11.38, 17.05], [0.85, 13.32, 17.69], [3.43, 7.72, 17.85], [2.8, 9.66, 18.49], [3.84, 11.63, 18.63], [1.33, 11.15, 18.89], [2.37, 13.13, 19.03], [1.74, 8.36, 19.66], [4.32, 9.46, 19.83], [4.96, 11.4, 20.46], [3.92, 13.37, 20.6], [1.25, 12.89, 20.86], [0.21, 8.17, 21.0], [0.85, 10.11, 21.64], [3.43, 11.2, 21.8], [2.8, 13.12, 22.45], [3.83, 8.4, 22.6], [1.32, 7.95, 22.87], [2.36, 9.94, 22.96], [1.71, 11.82, 23.65], [4.29, 12.94, 23.89], [4.96, 8.18, 24.44], [3.92, 10.1, 24.59], [1.27, 9.69, 24.9], [0.2, 11.68, 25.12], [1.04, 6.91, 25.51], [3.84, 8.04, 26.17], [2.68, 9.95, 26.34], [3.83, 11.76, 26.64], [1.38, 11.47, 26.92], [2.44, 13.51, 26.92], [1.94, 8.57, 27.64], [4.76, 19.27, 7.82], [5.0, 14.34, 8.76], [3.95, 16.29, 8.73], [1.23, 15.95, 8.94], [0.09, 17.8, 9.14], [0.97, 19.77, 9.78], [3.5, 14.12, 9.99], [2.74, 16.09, 10.43], [3.85, 18.08, 10.63], [1.33, 17.61, 10.97], [2.38, 19.55, 11.18], [1.71, 14.8, 11.71], [4.29, 15.92, 11.9], [4.95, 17.8, 12.55], [3.93, 19.79, 12.7], [1.25, 19.32, 12.97], [0.21, 14.62, 13.07], [0.85, 16.54, 13.74], [3.43, 17.64, 13.9], [2.8, 19.57, 14.54], [3.84, 14.85, 14.68], [1.33, 14.37, 14.94], [2.37, 16.34, 15.08], [1.74, 18.28, 15.71], [4.32, 19.38, 15.88], [4.96, 14.62, 16.51], [3.92, 16.59, 16.65], [1.25, 16.11, 16.91], [0.21, 18.09, 17.05], [0.85, 20.02, 17.69], [3.43, 14.42, 17.85], [2.8, 16.36, 18.49], [3.84, 18.33, 18.63], [1.33, 17.85, 18.89], [2.37, 19.83, 19.03], [1.74, 15.06, 19.66], [4.32, 16.16, 19.83], [4.96, 18.1, 20.46], [3.92, 20.07, 20.6], [1.25, 19.6, 20.86], [0.21, 14.87, 21.0], [0.85, 16.81, 21.64], [3.43, 17.91, 21.8], [2.78, 19.84, 22.43], [3.84, 15.09, 22.6], [1.34, 14.63, 22.85], [2.37, 16.63, 22.95], [1.7, 18.53, 23.61], [4.25, 19.67, 23.9], [4.99, 14.88, 24.38], [3.95, 16.84, 24.53], [1.29, 16.37, 24.84], [0.2, 18.38, 25.05], [0.97, 13.61, 25.58], [3.63, 14.71, 25.87], [2.71, 16.69, 26.29], [3.82, 18.51, 26.6], [1.34, 18.15, 26.79], [2.39, 0.0, 26.98], [1.97, 15.37, 27.57], [2.19, 2.64, 52.66], [2.19, 8.41, 52.36], [4.77, 5.67, 52.57], [2.19, 19.98, 51.61], [2.19, 5.34, 51.04], [4.78, 0.77, 50.36], [4.77, 7.4, 50.05], [2.19, 2.61, 49.44], [4.77, 4.59, 48.91], [2.19, 20.01, 48.17], [2.18, 6.64, 48.17], [4.77, 1.86, 47.48], [4.77, 7.23, 46.72], [2.19, 2.51, 46.05], [4.77, 19.26, 46.05], [4.77, 4.5, 45.34], [2.19, 6.52, 44.63], [4.77, 1.8, 43.93], [2.18, 18.56, 43.93], [2.19, 3.78, 43.26], [4.77, 19.21, 42.5], [4.77, 4.43, 41.82], [2.18, 1.08, 41.82], [2.19, 6.42, 41.12], [2.19, 18.49, 40.41], [2.19, 3.73, 39.7], [4.77, 0.38, 39.7], [4.77, 5.71, 39.03], [2.18, 1.03, 38.27], [2.19, 6.36, 37.6], [4.77, 3.01, 37.6], [2.19, 18.4, 36.89], [4.77, 0.31, 36.18], [4.77, 5.65, 35.48], [2.18, 2.31, 35.48], [2.19, 7.63, 34.81], [4.77, 2.95, 34.04], [2.18, 18.77, 33.38], [2.25, 4.59, 33.34], [4.83, 0.65, 31.89], [2.24, 2.26, 29.86], [2.29, 7.62, 31.65], [4.94, 5.14, 31.52], [2.34, 19.33, 30.16], [2.47, 5.4, 29.76], [5.0, 18.33, 28.52], [5.07, 7.82, 28.52], [5.15, 4.33, 28.37], [4.78, 12.69, 52.66], [4.78, 18.46, 52.36], [2.18, 15.72, 52.57], [4.78, 9.93, 51.61], [4.77, 15.39, 51.04], [2.19, 10.82, 50.36], [2.18, 17.46, 50.05], [4.77, 12.66, 49.44], [2.19, 14.64, 48.91], [4.78, 9.96, 48.17], [4.77, 16.69, 48.17], [2.19, 11.91, 47.48], [2.18, 17.28, 46.72], [4.77, 12.56, 46.05], [2.18, 9.21, 46.05], [2.19, 14.55, 45.34], [4.77, 16.57, 44.63], [2.19, 11.85, 43.93], [4.77, 8.51, 43.93], [4.77, 13.83, 43.26], [2.18, 9.16, 42.5], [2.19, 14.48, 41.82], [4.77, 11.14, 41.82], [4.77, 16.47, 41.12], [4.77, 8.44, 40.41], [4.77, 13.78, 39.7], [2.18, 10.43, 39.7], [2.19, 15.76, 39.03], [4.77, 11.08, 38.27], [4.77, 16.41, 37.6], [2.18, 13.06, 37.6], [4.77, 8.35, 36.89], [2.19, 10.37, 36.18], [2.19, 15.7, 35.48], [4.77, 12.36, 35.48], [4.77, 17.68, 34.81], [2.18, 13.01, 34.04], [4.78, 8.54, 33.67], [4.72, 14.96, 33.32], [2.16, 10.3, 32.8], [4.67, 12.29, 32.17], [4.65, 17.47, 31.47], [2.02, 13.45, 30.99], [4.8, 9.62, 30.94], [4.56, 14.54, 29.84], [2.21, 9.71, 29.52], [2.0, 16.18, 29.62], [5.0, 11.77, 28.6]], "relaxed_positions_A": [[4.76, 5.87, 7.82], [5.0, 0.94, 8.76], [3.95, 2.89, 8.73], [1.23, 2.55, 8.94], [0.09, 4.4, 9.14], [0.97, 6.37, 9.78], [3.5, 0.72, 9.99], [2.74, 2.69, 10.43], [3.85, 4.68, 10.63], [1.33, 4.21, 10.97], [2.38, 6.15, 11.18], [1.71, 1.39, 11.71], [4.29, 2.51, 11.9], [4.95, 4.4, 12.55], [3.93, 6.39, 12.7], [1.25, 5.92, 12.97], [0.21, 1.22, 13.07], [0.85, 3.14, 13.74], [3.43, 4.24, 13.9], [2.8, 6.17, 14.54], [3.84, 1.45, 14.68], [1.33, 0.97, 14.94], [2.37, 2.94, 15.08], [1.74, 4.88, 15.71], [4.32, 5.98, 15.88], [4.96, 1.21, 16.51], [3.92, 3.19, 16.65], [1.25, 2.71, 16.91], [0.21, 4.68, 17.05], [0.85, 6.62, 17.69], [3.43, 1.02, 17.85], [2.8, 2.96, 18.49], [3.84, 4.93, 18.63], [1.33, 4.45, 18.89], [2.37, 6.43, 19.03], [1.74, 1.66, 19.66], [4.32, 2.76, 19.83], [4.96, 4.7, 20.46], [3.92, 6.67, 20.6], [1.25, 6.19, 20.86], [0.21, 1.47, 21.0], [0.85, 3.4, 21.64], [3.43, 4.5, 21.8], [2.78, 6.44, 22.45], [3.84, 1.7, 22.57], [1.33, 1.23, 22.83], [2.37, 3.21, 22.95], [1.68, 5.12, 23.56], [4.21, 6.29, 23.9], [4.95, 1.46, 24.42], [3.92, 3.4, 24.52], [1.28, 2.94, 24.82], [0.18, 4.95, 24.99], [0.96, 0.23, 25.57], [3.65, 1.3, 25.97], [2.67, 3.23, 26.32], [3.86, 5.04, 26.52], [1.35, 4.74, 26.65], [2.45, 6.62, 26.88], [1.94, 1.95, 27.66], [4.76, 12.57, 7.82], [5.0, 7.64, 8.76], [3.95, 9.59, 8.73], [1.23, 9.25, 8.94], [0.09, 11.1, 9.14], [0.97, 13.07, 9.78], [3.5, 7.42, 9.99], [2.74, 9.39, 10.43], [3.85, 11.38, 10.63], [1.33, 10.91, 10.97], [2.38, 12.85, 11.18], [1.71, 8.09, 11.71], [4.29, 9.22, 11.9], [4.95, 11.1, 12.55], [3.93, 13.09, 12.7], [1.25, 12.62, 12.97], [0.21, 7.92, 13.07], [0.85, 9.84, 13.74], [3.43, 10.94, 13.9], [2.8, 12.87, 14.54], [3.84, 8.15, 14.68], [1.33, 7.67, 14.94], [2.37, 9.64, 15.08], [1.74, 11.58, 15.71], [4.32, 12.68, 15.88], [4.96, 7.91, 16.51], [3.92, 9.89, 16.65], [1.25, 9.41, 16.91], [0.21, 11.38, 17.05], [0.85, 13.32, 17.69], [3.43, 7.72, 17.85], [2.8, 9.66, 18.49], [3.84, 11.63, 18.63], [1.33, 11.15, 18.89], [2.37, 13.13, 19.03], [1.74, 8.36, 19.66], [4.32, 9.46, 19.83], [4.96, 11.4, 20.46], [3.92, 13.37, 20.6], [1.25, 12.89, 20.86], [0.21, 8.17, 21.0], [0.85, 10.11, 21.64], [3.43, 11.2, 21.8], [2.8, 13.12, 22.48], [3.84, 8.41, 22.59], [1.33, 7.95, 22.85], [2.37, 9.94, 22.98], [1.73, 11.83, 23.65], [4.32, 12.94, 23.85], [4.96, 8.18, 24.43], [3.92, 10.1, 24.58], [1.27, 9.69, 24.89], [0.19, 11.69, 25.14], [1.01, 6.91, 25.5], [3.79, 8.02, 26.1], [2.68, 9.94, 26.35], [3.84, 11.77, 26.61], [1.39, 11.47, 26.9], [2.44, 13.52, 26.97], [1.92, 8.56, 27.62], [4.76, 19.27, 7.82], [5.0, 14.34, 8.76], [3.95, 16.29, 8.73], [1.23, 15.95, 8.94], [0.09, 17.8, 9.14], [0.97, 19.77, 9.78], [3.5, 14.12, 9.99], [2.74, 16.09, 10.43], [3.85, 18.08, 10.63], [1.33, 17.61, 10.97], [2.38, 19.55, 11.18], [1.71, 14.8, 11.71], [4.29, 15.92, 11.9], [4.95, 17.8, 12.55], [3.93, 19.79, 12.7], [1.25, 19.32, 12.97], [0.21, 14.62, 13.07], [0.85, 16.54, 13.74], [3.43, 17.64, 13.9], [2.8, 19.57, 14.54], [3.84, 14.85, 14.68], [1.33, 14.37, 14.94], [2.37, 16.34, 15.08], [1.74, 18.28, 15.71], [4.32, 19.38, 15.88], [4.96, 14.62, 16.51], [3.92, 16.59, 16.65], [1.25, 16.11, 16.91], [0.21, 18.09, 17.05], [0.85, 20.02, 17.69], [3.43, 14.42, 17.85], [2.8, 16.36, 18.49], [3.84, 18.33, 18.63], [1.33, 17.85, 18.89], [2.37, 19.83, 19.03], [1.74, 15.06, 19.66], [4.32, 16.16, 19.83], [4.96, 18.1, 20.46], [3.92, 20.07, 20.6], [1.25, 19.6, 20.86], [0.21, 14.87, 21.0], [0.85, 16.81, 21.64], [3.43, 17.91, 21.8], [2.79, 19.83, 22.45], [3.85, 15.1, 22.58], [1.35, 14.64, 22.84], [2.38, 16.63, 22.96], [1.71, 18.54, 23.61], [4.27, 19.67, 23.86], [4.99, 14.88, 24.4], [3.96, 16.84, 24.53], [1.28, 16.38, 24.83], [0.19, 18.38, 25.05], [0.94, 13.62, 25.61], [3.55, 14.68, 25.8], [2.7, 16.7, 26.3], [3.82, 18.54, 26.56], [1.34, 18.17, 26.76], [2.38, -0.0, 26.98], [1.98, 15.41, 27.57], [2.19, 2.67, 52.68], [2.18, 8.45, 52.39], [4.76, 5.71, 52.6], [2.19, 20.02, 51.63], [2.18, 5.38, 51.06], [4.77, 0.8, 50.39], [4.76, 7.44, 50.08], [2.18, 2.65, 49.47], [4.77, 4.63, 48.94], [2.19, 20.04, 48.2], [2.18, 6.67, 48.2], [4.77, 1.9, 47.51], [4.76, 7.27, 46.75], [2.18, 2.54, 46.08], [4.76, 19.3, 46.07], [4.76, 4.53, 45.37], [2.18, 6.55, 44.66], [4.77, 1.84, 43.96], [2.18, 18.6, 43.96], [2.18, 3.82, 43.28], [4.76, 19.24, 42.52], [4.77, 4.47, 41.85], [2.18, 1.12, 41.85], [2.18, 6.46, 41.14], [2.18, 18.53, 40.44], [2.18, 3.77, 39.73], [4.76, 0.42, 39.73], [4.77, 5.75, 39.06], [2.18, 1.07, 38.3], [2.18, 6.39, 37.63], [4.76, 3.05, 37.62], [2.18, 18.44, 36.92], [4.76, 0.35, 36.21], [4.77, 5.69, 35.5], [2.18, 2.34, 35.5], [2.18, 7.67, 34.83], [4.76, 2.99, 34.07], [2.17, 18.8, 33.42], [2.23, 4.64, 33.45], [4.81, 0.67, 31.97], [2.24, 2.28, 29.88], [2.28, 7.62, 31.7], [4.93, 5.04, 31.55], [2.34, 19.34, 30.11], [2.49, 5.46, 29.71], [5.0, 18.32, 28.53], [5.11, 7.71, 28.71], [5.15, 4.36, 28.38], [4.77, 12.73, 52.68], [4.77, 18.5, 52.39], [2.18, 15.76, 52.6], [4.77, 9.97, 51.63], [4.77, 15.43, 51.06], [2.18, 10.86, 50.39], [2.17, 17.49, 50.08], [4.77, 12.7, 49.47], [2.18, 14.68, 48.94], [4.77, 9.99, 48.2], [4.76, 16.72, 48.2], [2.18, 11.95, 47.51], [2.18, 17.32, 46.75], [4.77, 12.6, 46.08], [2.18, 9.25, 46.07], [2.18, 14.59, 45.37], [4.76, 16.6, 44.66], [2.18, 11.89, 43.96], [4.76, 8.55, 43.96], [4.77, 13.87, 43.28], [2.18, 9.19, 42.52], [2.18, 14.52, 41.85], [4.76, 11.17, 41.85], [4.76, 16.51, 41.14], [4.76, 8.48, 40.44], [4.77, 13.82, 39.73], [2.18, 10.47, 39.73], [2.18, 15.8, 39.06], [4.76, 11.12, 38.3], [4.77, 16.45, 37.63], [2.18, 13.1, 37.62], [4.76, 8.38, 36.92], [2.18, 10.4, 36.21], [2.18, 15.74, 35.5], [4.76, 12.4, 35.5], [4.77, 17.72, 34.83], [2.18, 13.04, 34.07], [4.77, 8.53, 33.68], [4.73, 14.97, 33.42], [2.15, 10.32, 32.84], [4.66, 12.31, 32.19], [4.63, 17.46, 31.5], [2.02, 13.41, 30.98], [4.77, 9.63, 30.95], [4.55, 14.46, 29.69], [2.19, 9.71, 29.53], [2.01, 16.17, 29.63], [5.0, 11.69, 28.61]], "largest_force_eV_per_A": 0.02}, "notes_on_the_results": {"warnings": ["HfO₂'s bare levels, and so the dipole, are those of its partly filled plane, and may be far from a real surface's. So may the line-up, where the crystals hardly bond.", "The joined cell has rearranged, moving an atom of Na in Na₃Sb by 3.1 Å, and another search could end elsewhere."]}, "run_times": ["structure search with the learned potential PET-MAD and D3 (276 atoms): 766 s on 16 vCPUs (AMD EPYC).", "r²SCAN+rVV10 potentials and edges of a bulk crystal in our DFT code, 2 runs (8 to 12 atoms): 9 to 13 s each on 16 vCPUs (AMD EPYC).", "HSE06 band edges of a bulk crystal in our DFT code, 2 runs (8 to 12 atoms): 9 to 10 s each on 16 vCPUs (AMD EPYC).", "r²SCAN+rVV10 relaxation of a slab in our DFT code, 2 runs (276 atoms): 2,072 to 2,806 s each on 60 vCPUs (Intel Xeon).", "r²SCAN+rVV10 single point of a slab in our DFT code, 2 runs (276 atoms): 325 to 529 s each on 60 vCPUs (Intel Xeon).", "r²SCAN+rVV10 relaxation of a slab in our DFT code, 3 runs (96 to 180 atoms): 84 to 615 s each on 16 vCPUs (AMD EPYC, Intel Xeon).", "r²SCAN+rVV10 single point of a slab in our DFT code, 3 runs (96 to 180 atoms): 89 to 332 s each on 16 vCPUs (Intel Xeon)."]}